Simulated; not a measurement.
{"series": "Adsorption of the monoaminosilanes on hydroxylated bixbyite In₂O₃(111), with 3.4 bridging OH per nm²", "what_changes": "the amino group", "about": "These values are gathered from the members' own records, and the series may have further members that aren't given here. A pair of members is compared in the methods that have both. The methods disagree on it if two put it in opposite orders, each by more than any stated margin, and it's otherwise too close to tell if one is within that margin. Signs are counted likewise. A percentage is null where the mean size is within the margin. Agreement between methods doesn't show that they're right.", "quantities": [{"quantity": "adsorption energy, in eV", "methods_and_checks": ["Plane-wave PAW DFT, with one adsorbate in a periodic slab's cell. A learned potential proposed the poses, r²SCAN+rVV10 relaxed the best, and the other functionals took its lowest structure, which they relaxed again on metals and left as it was elsewhere, so another form may be lower in them. Each value is for the lowest structure found in which the adsorbate stays whole, counted from the clean slab and the free adsorbate, and is negative for binding. A member that reacted in every start, or in effect in its lowest structure, is missing. Reactions weren't searched for and no barrier was calculated, so a member with no remark on a lower product may be only metastable too. Members can also differ in their cell, as each one's coverage shows, and unlike surfaces in their slab's thickness and in how fully they're ended."], "members": [{"member": "SiH3(NMe2)", "note": "0.6 per nm²; Si bonded to the surface's O at 1.79 Å, with 1 In–O bond of the slab opened; its class is unchecked against measurements; its own record has a doubt", "r²SCAN+rVV10": -1.52, "rev-vdW-DF2": -1.05, "RPBE-D3": -0.88, "HSE06-D3": -1.63, "ωB97M-V": -1.45}, {"member": "SiH3(NiPr2)", "note": "0.6 per nm²; Si bonded to the surface's O at 1.77 Å, with 1 In–O bond of the slab opened; the search also met a lower product of a reaction, at -2.01 eV in r²SCAN+rVV10; that product may have a partly filled band, so its energy may depend more than usual on the coverage; its class is unchecked against measurements; its own record has a doubt", "r²SCAN+rVV10": -1.1, "rev-vdW-DF2": -0.75, "RPBE-D3": -0.67, "HSE06-D3": -1.26, "ωB97M-V": -0.99}, {"member": "SiH3(NSi2H6)", "note": "0.6 per nm²; Si bonded to the surface's O at 1.72 Å, with 1 In–O bond of the slab opened; the search also met a lower product of a reaction, at -2.24 eV in r²SCAN+rVV10; that product may have a partly filled band, so its energy may depend more than usual on the coverage; its class is unchecked against measurements; its own record has a doubt", "r²SCAN+rVV10": -1.5, "rev-vdW-DF2": -0.92, "RPBE-D3": -0.62, "HSE06-D3": -1.77, "ωB97M-V": -1.41}], "agreement": {"margin": 0.05, "all methods": {"on_each_member's_sign": {"agree": 3, "disagree": 0}, "on_each_pair's_order": {"agree": 1, "disagree": 1, "too_close_to_tell": 1}}, "rev-vdW-DF2 against r²SCAN+rVV10": {"on_each_member's_sign": {"agree": 3, "disagree": 0}, "on_each_pair's_order": {"agree": 2, "disagree": 0, "too_close_to_tell": 1}, "mean_difference": 0.467, "mean_absolute_difference_as_percent_of_the_mean_size": 34.0, "mean_absolute_difference_in_changes_between_members_as_percent_of_their_mean_size": 54.8}, "RPBE-D3 against r²SCAN+rVV10": {"on_each_member's_sign": {"agree": 3, "disagree": 0}, "on_each_pair's_order": {"agree": 1, "disagree": 0, "too_close_to_tell": 2}, "mean_difference": 0.65, "mean_absolute_difference_as_percent_of_the_mean_size": 47.3, "mean_absolute_difference_in_changes_between_members_as_percent_of_their_mean_size": 107.1}, "HSE06-D3 against r²SCAN+rVV10": {"on_each_member's_sign": {"agree": 3, "disagree": 0}, "on_each_pair's_order": {"agree": 2, "disagree": 0, "too_close_to_tell": 1}, "mean_difference": -0.18, "mean_absolute_difference_as_percent_of_the_mean_size": 13.1, "mean_absolute_difference_in_changes_between_members_as_percent_of_their_mean_size": 38.1}, "ωB97M-V against r²SCAN+rVV10": {"on_each_member's_sign": {"agree": 3, "disagree": 0}, "on_each_pair's_order": {"agree": 2, "disagree": 0, "too_close_to_tell": 1}, "mean_difference": 0.09, "mean_absolute_difference_as_percent_of_the_mean_size": 6.6, "mean_absolute_difference_in_changes_between_members_as_percent_of_their_mean_size": 9.5}}}]}